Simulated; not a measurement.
{"film": "amorphous InGaZnO₄ (cooled at 270 K/ps)", "defect": "one added F", "series": "Added F atoms in amorphous InGaZnO₄ (cooled at 270 K/ps), from site to site", "method": "Plane-wave PAW DFT in our DFT code, at the one k-point (¼, ¼, ¼) and at the film's own fixed lattice. r²SCAN found the structures, with the middle of a smooth cutoff at 330 eV in the searches and then at 540 eV. HSE06, DD-PBE0 and HISS are single points at those structures, at 510 eV. DD-PBE0 has 1/ε∞ = 0.279 of exact exchange, by the film's calculated ε∞, and HISS is a double range-separated hybrid. An even number of electrons was relaxed without spin, and then tested for a lower magnetic state in r²SCAN, but not in the hybrids. \"HSE06, relaxed\" is no single point, but has each structure converged again in HSE06. At each charge DFT relaxed starting structures about the site. Where a first round of those gave a form of the wanted sort, with an even number of electrons, a learned potential proposed more. The lowest form of that sort was taken, which needn't be the lowest in the cell. Where hops were searched, it then settled, step by step, into any lower minimum that it reaches with its charge kept, either over less than 0.2 eV or, if that minimum is no hop away, by a way no higher than its lowest hop. The film wasn't annealed about it. Only the ion F⁻ was searched, between the film's atoms or in the place of an O that it pushes out. The first starts lay within about 3.5 Å of the chosen O, and were followed wherever they relaxed to. A hop moves the defect by over 1.5 Å, or changes which anions are bonded to each other. It keeps its charge all the way, and in r²SCAN has a barrier back of at least 0.15 eV. Ways on which the charge leaves for a band weren't aimed at, and don't count. A move of under 2.5 Å counts only if the ion both loses a metal and gains one. Changing places with an O was hardly searched. A hop may only cross the void that it's in, and leaving that can take several times as much, so the lowest doesn't show how mobile it is. A hop's barrier is r²SCAN's highest saddle over the start, with no zero-point energy or correction for images. Where it has several, those within 0.1 eV of that one were tested too, and some lower ones, as where its prefactor is large. Its rate adds the waiting time over any of them that lengthens the wait by a quarter or more in some method. An untested one may still be the slowest. A rate is along that one way, and counts no time in any minimum but the start. A hop's end may fall further. A single hop may be undone, so these aren't the activation energies of diffusion. Climbing-image nudged elastic bands (NEBs) ran towards the likeliest neighbouring minima. A saddle was sought at each hump, and any that converged was relaxed down both sides, until saddles, or NEBs with no hump, joined the two ends, or a few rounds had run. The lowest hops found are given, with each sort of end in turn. Rates are from harmonic transition-state theory with quantum modes and no thermal expansion, times Skodje and Truhlar's tunnelling factor for a parabolic barrier. A prefactor is one saddle's rate divided by exp(−barrier/kT), so it includes the zero-point energy, which the barrier leaves out. Every method's rate has r²SCAN's prefactor, in which any other mode within 15 cm⁻¹ of zero counts as 15. The modes are the whole cell's, at the lower cutoff. Structures and charges are r²SCAN's. A way that was still unjoined after a few rounds of NEBs was dropped, unless those put it under every joined hop, in which case more were run. In, Ga and Zn count as bonded to O, F or N within 2.65, 2.35 and 2.5 Å, and to Cl within 0.35 more. Two anions are bonded within 2.1 Å, or 2.3 with Cl. A metal's count of O leaves out an added O₂. Its bond to O is broken or made if it passes that length by 0.15 Å on both sides.", "film's_making": "The film is modelled by 8 cubic, periodic and stoichiometric cells of 168 atoms, with no surface and no hydrogen of their own. A learned potential cooled each from a melt, at 270 K/ps from 1,900 to 700 K, at no pressure. r²SCAN relaxed the cells to zero pressure, though a cube keeps a shear stress of about 1 GPa, and aged them: it put a vacancy (neutral, and +2) or a proton at each O, or a hydride beside each metal atom, relaxed, undid that and relaxed again, and kept any form that was over 0.04 eV lower with no O–O or metal–metal bond. A wider search can still find lower ones. A sputtered or ALD film isn't made so, and its structure may differ.", "known_errors": "At 14 sites of seven such defects in two compositions, r²SCAN's search was repeated with about twice the starts and paths. Two, of F and Cl in an O's place, found lower starts and hadn't ended. Of the others' 14 lowest barriers, eight stayed within 0.05 eV, and six fell, by 3 to 23%, so a lower hop is often missed. Converged again in cells four times as large, in r²SCAN at the lower cutoff, 13 barriers moved by 0.06 eV (root mean square; 4% of their mean), and one of them by about 20%. Another, which moves 26 atoms, didn't converge there. At the same structures, 94 r²SCAN barriers, none of them O₂'s, differed in VASP by 0.05 eV (root mean square; 4% of their mean), and the oxide ion's by 9%. Against the RPA at the same structures, 131 barriers of F, Cl, N₂ and the oxide ion differed by 8% in r²SCAN, 4% in HSE06, 5% in DD-PBE0 and 14% in HISS (root mean squares, over their mean of 1.3 eV). These defects' prefactors weren't tested, and nor was the harmonic approximation.", "lab_check": "We know of no measured barrier or rate that is surely this defect's, so these values are unchecked.", "cell": {"atoms": "In24 Ga24 Zn24 O96", "side_Å": 12.91, "film's_density_g/cm³": 5.75}, "site": "cell 6, site 118, an O that was chosen at random, apart from its cell's others", "charges": [{"charge": "−1", "start": {"it_is": "a fluoride ion", "its_anions": [{"atom": "F", "its_metals_(and_how_many_O_each_has)": "In at 2.17 Å (4 O), In at 2.17 Å (5 O), Zn at 2.27 Å (3 O)", "Bader_charge_e": -0.78}]}, "search": "21 relaxations at neighbouring places, 24 NEBs and 26 saddles, some of which may be the same", "hops": [{"hop": "F moves to another place", "its_move_Å": 3.05, "its_metals": {"kept": "none", "lost": "In2Zn", "gained": "InGaZn"}, "saddles_on_the_way": 1, "film's_change": {"furthest_move": "F by 3.05 Å", "move_over_0.5_Å": "1 F, 3 O and 1 Zn", "bonds_broken": "1 In–O and 1 Zn–O", "bonds_made": "1 Zn–O"}, "saddle": {"its_unstable_mode_moves_most": "F", "its_anions": [{"atom": "F", "its_metals_(and_how_many_O_each_has)": "Zn at 2.04 Å (4 O), In at 2.31 Å (4 O)", "Bader_charge_e": -0.81}], "atoms_within_3.5_Å_of_the_moving_F_xyz": "F 0.00 0.00 0.00; Zn -0.60 1.08 1.62; In 0.92 -1.81 1.10; O 1.58 -1.86 -0.86; O 0.87 -0.23 2.46; O -2.43 0.21 1.27; Ga -0.06 1.86 -2.06; O -1.75 1.26 -1.80; In 2.53 -0.06 -1.54; O 1.05 0.61 -2.75; O -1.11 -2.37 1.54; In -2.56 -1.64 0.11; O 2.97 0.92 0.21; O 0.69 2.50 1.78; Zn -2.75 1.55 -0.14; Zn 2.12 1.29 2.02; O 1.08 3.10 -1.17", "imaginary_wavenumber_cm⁻¹": 47}, "end": {"it_is": "a fluoride ion", "its_anions": [{"atom": "F", "its_metals_(and_how_many_O_each_has)": "Ga at 2.01 Å (4 O), Zn at 2.08 Å (5 O), In at 2.54 Å (5 O)", "Bader_charge_e": -0.81}]}, "end_over_the_start_eV": {"r²SCAN": 0.01, "HSE06": -0.05, "DD-PBE0": -0.05, "HISS": -0.05, "HSE06, relaxed": -0.06}, "barrier_eV": {"r²SCAN": 0.27, "HSE06": 0.25, "DD-PBE0": 0.27, "HISS": 0.3, "HSE06, relaxed": 0.23}, "barrier's_range_across_methods": {"eV": 0.08, "percent_of_their_mean": 30}, "zero-point_change_eV": -0.01, "rates": {"100 °C": {"prefactor_THz": 4.6, "log10_of_the_rate_per_second": {"r²SCAN": 9.1, "HSE06": 9.3, "DD-PBE0": 9.1, "HISS": 8.5, "HSE06, relaxed": 9.6}, "range_in_decades": 1.1}, "250 °C": {"prefactor_THz": 4.6, "log10_of_the_rate_per_second": {"r²SCAN": 10.1, "HSE06": 10.2, "DD-PBE0": 10.1, "HISS": 9.7, "HSE06, relaxed": 10.5}, "range_in_decades": 0.8}, "400 °C": {"prefactor_THz": 4.5, "log10_of_the_rate_per_second": {"r²SCAN": 10.7, "HSE06": 10.8, "DD-PBE0": 10.7, "HISS": 10.4, "HSE06, relaxed": 11.0}, "range_in_decades": 0.6}}}, {"hop": "F moves to another place", "its_move_Å": 2.53, "its_metals": {"kept": "Zn", "lost": "In2", "gained": "Ga"}, "saddles_on_the_way": 1, "film's_change": {"furthest_move": "F by 2.53 Å", "move_over_0.5_Å": "1 F"}, "saddle": {"its_unstable_mode_moves_most": "F", "its_anions": [{"atom": "F", "its_metals_(and_how_many_O_each_has)": "Zn at 2.01 Å (3 O), Ga at 2.22 Å (4 O), In at 2.50 Å (4 O)", "Bader_charge_e": -0.81}], "atoms_within_3.5_Å_of_the_moving_F_xyz": "F 0.00 0.00 0.00; Zn -1.38 -0.75 -1.25; Ga 2.15 -0.45 -0.31; O 2.08 0.87 1.04; In 0.60 0.36 2.40; O -0.68 -2.55 -0.59; O 2.01 -1.87 0.89; O -2.74 0.56 -0.83; O -1.48 0.03 2.73; O 2.06 -1.30 -1.93; O 0.70 2.89 -1.34; Zn 0.24 -3.09 1.01; In -2.97 0.72 1.32; O -0.85 -1.36 -2.98; In 2.41 2.49 -0.30", "imaginary_wavenumber_cm⁻¹": 103}, "end": {"it_is": "a fluoride ion", "its_anions": [{"atom": "F", "its_metals_(and_how_many_O_each_has)": "Ga at 1.96 Å (4 O), Zn at 2.01 Å (3 O)", "Bader_charge_e": -0.8}]}, "end_over_the_start_eV": {"r²SCAN": 0.51, "HSE06": 0.48, "DD-PBE0": 0.5, "HISS": 0.55, "HSE06, relaxed": 0.45}, "barrier_eV": {"r²SCAN": 0.73, "HSE06": 0.69, "DD-PBE0": 0.7, "HISS": 0.74, "HSE06, relaxed": 0.68}, "barrier's_range_across_methods": {"eV": 0.06, "percent_of_their_mean": 9}, "zero-point_change_eV": 0.0, "rates": {"100 °C": {"prefactor_THz": 5.2, "log10_of_the_rate_per_second": {"r²SCAN": 2.9, "HSE06": 3.4, "DD-PBE0": 3.2, "HISS": 2.7, "HSE06, relaxed": 3.5}, "range_in_decades": 0.8}, "250 °C": {"prefactor_THz": 5.3, "log10_of_the_rate_per_second": {"r²SCAN": 5.7, "HSE06": 6.1, "DD-PBE0": 6.0, "HISS": 5.6, "HSE06, relaxed": 6.2}, "range_in_decades": 0.6}, "400 °C": {"prefactor_THz": 5.4, "log10_of_the_rate_per_second": {"r²SCAN": 7.3, "HSE06": 7.6, "DD-PBE0": 7.5, "HISS": 7.2, "HSE06, relaxed": 7.6}, "range_in_decades": 0.5}}}], "barriers_of_the_other_hops_that_were_found,_in_r²SCAN_at_the_lower_cutoff_eV": [1.64]}], "note_on_the_runs": "A run of rough relaxations has up to four, with the time of all and the steps of the longest.", "run_times": ["rough r²SCAN relaxations of a search, in our DFT code, 6 runs (169 atoms): 224 to 956 s each on 4 vCPUs (AMD EPYC, Intel Xeon).", "rough r²SCAN bands, with their saddles and descents, in our DFT code, 24 runs (169 atoms): 481 to 11,468 s each on 4 vCPUs (AMD EPYC, Intel Xeon).", "r²SCAN saddle search and single point, in our DFT code, 2 runs (169 atoms): 283 to 307 s each on 8 vCPUs (AMD EPYC, Intel Xeon).", "single points in HSE06, DD-PBE0, HISS, with the search for lower states, in our DFT code, 4 runs (169 atoms): 43 to 64 s each on one H100.", "HSE06 saddle search and single point, in our DFT code, 2 runs (169 atoms): 33 to 65 s each on one H100.", "r²SCAN relaxation and single point, in our DFT code, 2 runs (169 atoms): 234 to 311 s each on 8 vCPUs (Intel Xeon).", "HSE06 relaxation and single point, in our DFT code, 2 runs (169 atoms): 24 to 27 s each on one H100.", "the whole cell's rough r²SCAN force constants, by finite differences, in our DFT code, 3 runs (169 atoms): 215 to 241 s each on one H100."]}